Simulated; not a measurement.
{"formula": "Ta8Nb5", "space_group": "P-1", "property": "plasma frequency and Fermi velocity", "method": {"name": "r²SCAN", "program": "The DFT code and BoltzTraP2 26.3.1", "known_error": "In our tests on 28 metals, its plasma frequencies missed the measured ones by 13% in the median and were mostly too high, most of all in the magnets Fe and FeSn, at 1.7 and 2.6 times the measured."}, "caution": "Some of these results are doubtful; see the notes after them.", "values": {"plasma_frequency_eV": null, "rms_fermi_velocity_1e5_m_per_s": null, "resistivity_times_mean_free_path_1e-16_ohm_m2": null}, "structure": {"cell": {"a": 5.471, "b": 5.482, "c": 8.098, "alpha": 104.26, "beta": 89.84, "gamma": 95.34}, "sites": [["Ta", "2i", 0.0701, 0.8481, 0.309], ["Ta", "2i", 0.16, 0.6848, 0.6147], ["Ta", "2i", 0.3135, 0.3837, 0.2316], ["Ta", "2i", 0.4562, 0.0851, 0.848], ["Nb", "1a", 0, 0, 0], ["Nb", "2i", 0.2248, 0.5452, 0.9256], ["Nb", "2i", 0.3853, 0.2244, 0.5363]], "relaxed_in": "r²SCAN", "starting_structure": "a guess, made by putting other elements into another crystal's structure, and relaxing or resizing it with learned potentials"}, "ground_state": {"method": "r²SCAN", "program": "dft", "energy_above_hull_meV_per_atom": 1, "magnetic_order": "none"}, "notes_on_the_results": {"notes": ["The sums over the Fermi surface are at 300 K, without spin–orbit coupling. The plasma frequency is Drude's, unscreened. All electrons are taken to have one mean free path λ, which isn't calculated. Correlations that make electrons heavier are left out. The figures below failed a check, so they are only a guide, and aren't given as values.", "The plasma frequency is 6.29 eV at 3° from [01−1], 6.06 at 27° from [111] and 5.83 at 18° from a, with a root mean square of 6.06. The root-mean-square velocity is 4.58 × 10⁵ m/s. On their own k-mesh, these sums have 1.21 states per eV and atom at the Fermi level.", "The resistivity times λ is 6.15 × 10⁻¹⁶ Ω m² at 6° from [01−1], 6.59 at 28° from [011] and 7.13 at 15° from a, with a harmonic mean of 6.60.", "These figures aren't quite converged: between the two densest k-meshes that were used, the lowest, the middle and the highest plasma frequency differ by 0.32, 0.42 and 0.30 eV, and their root mean square by 6%.", "These figures fail our check of the slopes at some points, where the interpolated ones are about 9% too shallow."]}, "run_times": {"this_property": ["r²SCAN single point with band energies, 21 runs (13 atoms, 196 k-points): from 25 s (bands at 163 k-points) to 51 s (bands at 1,089 k-points) on 16 vCPUs (AMD EPYC), summing to 14 min.", "BoltzTraP2, band interpolation and Boltzmann transport, 3 runs (13 atoms, 14 bands): from 4 s (163 irreducible k-points) to 11 s (1,226 irreducible k-points) on 4 vCPUs (AMD EPYC), summing to 21 s.", "BoltzTraP2, band interpolation and Boltzmann transport, 2 runs (13 atoms, 14 bands): 28 s (3,602 irreducible k-points) and 3.6 min (9,796 irreducible k-points) on 32 vCPUs (AMD EPYC).", "Together these used 6.0 vCPU-hours."]}}